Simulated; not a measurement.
{"property": "nucleation of a metal on a surface: a small cluster, flat against heaped", "metal": "Bi", "atoms": 4, "substrate": "Ta(110)", "series": ["Bi clusters on Ta(110), by the number of atoms", "Clusters of 4 atoms on Ta(110), by the metal", "Clusters of 4 Bi atoms, by the substrate"], "slab": "The slab was cut from the bulk crystal, and its lowest 48 atoms are held. Its cell has 96 atoms.", "method": "Plane-wave PAW DFT, with a dipole correction, a 3×3 k-mesh and 0.15 eV of Gaussian smearing, from which the energies are extrapolated to none. r²SCAN+rVV10 (cutoff 450 eV) chose the structures. RPBE (420 eV) and PBEsol (420 eV) relaxed those again wherever they give a value, with no wider search. Each of these has its own lattice constant. In the DFT code each final energy had a search for lower electronic states with collinear spins, which doesn't try every magnetic order. There is no spin–orbit, zero-point or thermal term, and no vibrations were calculated. The free atom is in each method's lowest state, which needn't be the real atom's.", "search": "The learned potentials PET-MAD-S v1.6.0 and PET-OMat-S v1.0.0 (with D3) relaxed 220 random, grown and altered starts, and any that split or came within 4.3 Å of its periodic image was dropped. r²SCAN+rVV10 at 450 eV on a 2×2 k-mesh shifted off Γ began to relax 15 of their low structures, and went on with 5, of which 2 had the full settings. A potential also chose some of the relaxations' steps, but every structure here ends on DFT's own forces (at most 0.06 eV/Å, or 0.08 in the other relaxed methods).", "definitions": "A cluster is heaped if an atom sits on top of others, or stands over 1.2 Å above one and clearly further from the slab, so an upright one counts. Any other is called flat, and can be tilted, puckered or even three-dimensional. Either may be a saddle. One under which a bond of the slab has parted counts apart, as reacted. Reactions, alloying and defects weren't searched for. But for their difference, the energies are of the lower of flat and heaped, and a positive binding is a gain.", "known_errors": "This method missed our own marks against measurements. In r²SCAN+rVV10, dimers' binding on metals had a median error of 47% (0.09 eV; always guessing the measured median gives 34%), too strong in 6 of 14, with the right sign in 10 of 11 changes over 0.1 eV. Lone atoms' binding, nearly all on metals, had a median error of 26% (0.53 eV; always guessing the measured median gives 15%), too strong in 21 of 26, with the right sign in 48 of 62 changes over 0.1 eV. Whether the flat cluster of six is the lower gave the observed wetting in 50 of 59 pairs, and wrongly said 'wets' in 9 and 'does not wet' in 0, while guessing that metals alone are wetted gets 50. No nitride, silica or passivated face was among these. A search of twice the effort from another seed, on 25 random pairs of this sort, ended over 0.1 eV lower for 8 of 129 structures and as much higher for 1 (by at most 1.2 eV, or 11% of that one's binding against free atoms). It found 6 forms that the first hadn't, and missed 3. With a denser mesh (and a metal one layer thicker) or a wider sheet, the binding per atom of 12 clusters of four against free atoms moved by at most 0.09 eV (2%). Heaped less flat moved by at most 0.11 eV (10% of its mean size), but for one case whose new search missed the lowest heap, by 2.0 eV.", "energies_eV": {"heaped less flat, for the whole cluster (positive if flat is lower)": {"r²SCAN+rVV10": 5.23, "RPBE": 4.38, "PBEsol": 4.94}, "binding per atom, against lone adatoms": {"r²SCAN+rVV10": 0.06, "RPBE": 0.03, "PBEsol": 0.08}, "binding of the last atom, against a lone adatom": {"r²SCAN+rVV10": 0.07, "RPBE": 0.03, "PBEsol": 0.09}, "binding per atom, against free atoms": {"r²SCAN+rVV10": 4.3, "RPBE": 3.64, "PBEsol": 4.5}, "binding against two clusters, of 2 and 2 atoms": {"r²SCAN+rVV10": 0.11, "RPBE": 0.05, "PBEsol": 0.11}}, "agreement_on_the_sign": {"heaped less flat, for the whole cluster (positive if flat is lower)": "all 3 methods agree", "binding per atom, against lone adatoms": "too close to tell, as a value is within 0.04 eV of zero"}, "structures_in_r²SCAN+rVV10": {"surface_cell_ang": [[11.41, -8.07], [7.61, 10.76]], "flat": {"shape": "planar", "raised_atoms": 0, "distances_between_neighbours_ang": [3.23, 3.23, 3.26], "each_atom's_nearest_in_the_slab_ang": ["Ta 2.86, Ta 3.06", "Ta 2.86, Ta 2.97, Ta 3.17", "Ta 2.86, Ta 3.06", "Ta 2.86, Ta 2.97, Ta 3.17"], "heights_over_the_clean_slab's_highest_atom_but_H_ang": [2.44, 2.36, 2.44, 2.36], "largest_move_of_a_slab_atom_but_H_ang": 0.14, "bader_charge_e": -1.5, "atoms'_Hirshfeld_moments_muB": [0.0, 0.0, 0.0, 0.0], "moment_of_the_cell_muB": 0.0, "work_function_eV": 4.69, "binding_within_the_cluster_lifted_off_and_frozen_eV": 4.21, "binding_of_that_frozen_cluster_to_the_slab_eV": 12.98, "distance_to_its_periodic_image_ang": 7.0, "atoms_from_its_middle_ang": ["Bi -0.32 1.60 0.04", "Bi -3.53 1.28 -0.04", "Bi 0.32 -1.60 0.04", "Bi 3.53 -1.28 -0.04"], "nearest_slab_atoms_ang": ["Ta 0.53 2.79 -2.41", "Ta -0.53 -2.79 -2.41", "Ta 4.35 0.11 -2.41", "Ta -4.35 -0.11 -2.41", "Ta 2.33 -2.75 -2.32", "Ta -2.33 2.75 -2.32", "Ta -1.46 -0.05 -2.27", "Ta 1.46 0.05 -2.27", "Ta -5.20 2.68 -2.34", "Ta 5.20 -2.68 -2.34"]}, "heaped": {"shape": "planar", "raised_atoms": 2, "distances_between_neighbours_ang": [2.79, 2.96, 2.96], "each_atom's_nearest_in_the_slab_ang": ["Ta 5.12", "Ta 2.84, Ta 2.84, Ta 3.05, Ta 3.26", "Ta 5.11", "Ta 2.84, Ta 2.84, Ta 3.05, Ta 3.26"], "heights_over_the_clean_slab's_highest_atom_but_H_ang": [5.07, 2.22, 5.06, 2.22], "largest_move_of_a_slab_atom_but_H_ang": 0.16, "bader_charge_e": -1.02, "atoms'_Hirshfeld_moments_muB": [0.0, 0.0, 0.0, 0.0], "moment_of_the_cell_muB": 0.0, "work_function_eV": 4.4, "binding_within_the_cluster_lifted_off_and_frozen_eV": 5.02, "binding_of_that_frozen_cluster_to_the_slab_eV": 6.95, "distance_to_its_periodic_image_ang": 9.5, "atoms_from_its_middle_ang": ["Bi -1.12 0.84 1.43", "Bi -1.80 1.31 -1.42", "Bi 1.06 -0.90 1.42", "Bi 1.85 -1.26 -1.42"], "nearest_slab_atoms_ang": ["Ta 2.98 0.15 -3.61", "Ta -2.93 -0.09 -3.61", "Ta -0.84 2.85 -3.61", "Ta 0.90 -2.79 -3.61", "Ta 0.03 0.03 -3.50", "Ta 3.85 -2.67 -3.57", "Ta -3.79 2.72 -3.57"]}}, "lone_adatom": {"binding_against_the_free_atom_eV": {"r²SCAN+rVV10": 4.24, "RPBE": 3.61, "PBEsol": 4.42}, "in_r²SCAN+rVV10": {"each_atom's_nearest_in_the_slab_ang": ["Ta 2.86, Ta 2.86, Ta 3.20, Ta 3.24"], "heights_over_the_clean_slab's_highest_atom_but_H_ang": [2.27], "largest_move_of_a_slab_atom_but_H_ang": 0.12, "bader_charge_e": -0.52, "atoms'_Hirshfeld_moments_muB": [0.0], "moment_of_the_cell_muB": 0.0, "work_function_eV": 4.94}}, "free_atom's_unpaired_electrons": {"r²SCAN+rVV10": 3.0, "RPBE": 3.0, "PBEsol": 3.0}, "clean_slab_in_r²SCAN+rVV10": {"work_function_eV": 4.99}, "other_runs": "Those of the lone adatom, the clean slab and the other references are in this pair's record of two atoms, and each smaller cluster's in its own.", "run_times": ["search for a cluster's structures on the learned potential PET-MAD-S v1.6.0 (100 atoms): 361 s on 8 vCPUs (Intel Xeon).", "search for a cluster's structures on the learned potential PET-OMat-S v1.0.0 (100 atoms): 264 s on 8 vCPUs (Intel Xeon).", "r²SCAN+rVV10 points of a first look at a cluster (first steps chosen on PET-MAD-S v1.6.0, corrected to them), in the DFT code, 10 runs (100 atoms): 346 to 838 s each on 8 vCPUs (AMD EPYC, AMD EPYC 9755, Intel Xeon).", "r²SCAN+rVV10 points of a first look at a cluster (first steps chosen on PET-OMat-S v1.0.0, corrected to them), in the DFT code, 5 runs (100 atoms): 317 to 533 s each on 8 vCPUs (AMD EPYC).", "r²SCAN+rVV10 points that relax a cluster (first steps chosen on PET-MAD-S v1.6.0, corrected to them), in the DFT code, 2 runs (100 atoms): 701 to 1,737 s each on 8 vCPUs (AMD EPYC, Intel Xeon).", "r²SCAN+rVV10 points that relax a cluster, with the search for lower states (first steps chosen on PET-MAD-S v1.6.0, corrected to them), in the DFT code, 2 runs (100 atoms): 4,159 to 5,093 s each on 32 vCPUs (AMD EPYC 9755, Intel Xeon).", "RPBE points that relax a cluster, with the search for lower states (first steps chosen on PET-MAD-S v1.6.0, corrected to them), in the DFT code, 2 runs (100 atoms): 645 to 1,895 s each on 32 vCPUs (Intel Xeon).", "PBEsol points that relax a cluster, with the search for lower states (first steps chosen on PET-MAD-S v1.6.0, corrected to them), in the DFT code, 2 runs (100 atoms): 503 to 1,285 s each on 32 vCPUs (AMD EPYC 9755, Intel Xeon).", "r²SCAN+rVV10 single points of a cluster lifted off its slab, with the search for lower states, in the DFT code, 2 runs (4 atoms): 42 to 108 s each on 8 vCPUs (AMD EPYC, AMD EPYC 9755)."]}